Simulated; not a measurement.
{"material": "P6₃mc CdS(10-10) on Pnma Mg₂SiO₄(100)", "family": "junctions of semiconductors and insulators", "design": {"substrate": "Mg2SiO4", "film": "CdS", "fit": 1}, "method": "One abrupt interface between two stoichiometric slabs in vacuum, at 0 K, with the film strained to the substrate. Indices are on the axes of each space group's standard setting. Each crystal was relaxed beforehand in r²SCAN+rVV10 in VASP. The learned potential PET-MAD ranked its faces and endings, and with D3 chose the arrangement, and but for magnetic metals and some other magnets set the film's thinning and inner displacements and each slab's far face, which DFT holds as they are. r²SCAN+rVV10 in our DFT code (PAW, 480 eV, dipole correction) relaxed up to 6 Å on each side of the interface, and the same atoms of each slab alone, for up to three pairs of endings. The values are those of the pair with the highest work of separation less the cost of its two cuts, which is the potential's less what the bare slabs gain in DFT. Band edges are those of the unstrained bulk crystals in HSE06, plus any spin–orbit shift from r²SCAN in VASP, lined up by the atoms' potentials in each slab's middle, and followed to the interface along any field there.", "check_against_measurements": {"summary": "The valence offsets were compared with published measurements on 103 pairs, whatever face was measured, and the conduction offsets on 40, many of them derived from measured gaps. They were 0.91 and 0.93 eV off (root mean square). Half of the valence offsets were within 0.38 eV, but 19 missed by over 1 eV, and the worst by 3.9 eV. Sorted afterwards, those with a face that is said to be made neutral by a partly filled plane, or with a warning of a field, did no better than predicting no change, and those with a gap of over 6 eV were about 1.2 eV off. The work and the dipole are unchecked. About a fifth of the library was added after this comparison: most of its magnets, ordered alloys and semimetals, every crystal of over 24 atoms, and those with Pr, Nd or a noble gas.", "properties": {"valence offset": {"bar": "missed, with a mean error in a change of 0.92 eV, against a bar of 0.35 and 1.76 for predicting no change", "least_change_taken_as_resolved": "0.95 eV"}, "conduction offset": {"bar": "missed, with a mean error in a change of 0.70 eV, against a bar of 0.35 and 1.42 for predicting no change", "least_change_taken_as_resolved": "0.95 eV"}}}, "warnings": ["Only those faces of Mg₂SiO₄ that have small cells were tried, so it may have one of lower energy.", "Nothing tests how far the two crystals would react in time, or whether this interface could be grown. Other faces, endings or oxygen contents can give very different values."], "substrate": {"formula": "Mg2SiO4", "space_group": "Pnma", "lattice_lengths_A": [10.116, 5.941, 4.739], "face": "(100)", "cells_in_the_ending": 1, "outer_planes_before_relaxing": "Mg, O₂ at 0.6 Å, SiO at 1.3 Å, O at 1.7 Å", "on_the_relaxed_bare_face": "each element's outermost atom lies at a depth of 0.0 Å for Mg, 0.2 Å for O and 0.9 Å for Si", "hse06_gap_eV": 6.78, "r2scan_rvv10_gap_without_spin_orbit_coupling_eV": 5.67, "spin_orbit_coupling_included": false, "bare_ionisation_energy_eV": 6.57, "bare_electron_affinity_eV": -0.21}, "film": {"formula": "CdS", "space_group": "P6_3mc", "lattice_lengths_A": [4.149, 4.149, 6.761], "face": "(10-10)", "cells_in_the_ending": 1, "outer_planes_before_relaxing": "CdS, CdS at 1.2 Å", "on_the_relaxed_bare_face": "each element's outermost atom lies at a depth of 0.0 Å for S and 0.7 Å for Cd", "note": "The lattice lengths are the unstrained crystal's, and the bare levels the strained film's.", "hse06_gap_eV": 2.19, "r2scan_rvv10_gap_without_spin_orbit_coupling_eV": 1.59, "spin_orbit_coupling_included": true, "bare_ionisation_energy_eV": 6.72, "bare_electron_affinity_eV": 4.52}, "fit": "3 cells of CdS(10-10) on 3 of Mg₂SiO₄(100), with [1-21-3] along [01-1], in 84.5 Å² and 240 atoms; the film is strained by +4.8% and −4.2% in the plane and −0.6% along its normal", "values": {"valence_offset_eV": 1.2, "conduction_offset_eV": -3.39, "work_of_separation_J_per_m2": 0.72, "shortest_distance_across_A": 2.2, "interface_dipole_eV": 1.34, "alignment": "straddling (type I), with the lower conduction edge in CdS and the higher valence edge in CdS"}, "standard_errors": {}, "definitions": {"valence_offset_eV": "The film's valence edge less the substrate's.", "conduction_offset_eV": "The film's conduction edge less the substrate's.", "work_of_separation_J_per_m2": "The energy to part the interface into two relaxed slabs, with the film still strained.", "shortest_distance_across_A": "The shortest distance between an atom of the substrate and one of the film.", "interface_dipole_eV": "How far joining raises the film's levels against the substrate's, from where a common vacuum level puts them."}, "search": ["the learned potential PET-MAD, with D3's dispersion, relaxed 32 placings, and has a work of separation of 0.79 J/m² for this one", "Mg₂SiO₄ ends, before relaxing and in one cell of its face, in Mg, O₂ at 0.6 Å, SiO at 1.3 Å, O at 1.7 Å", "CdS ends, before relaxing and in one cell of its face, in CdS, CdS at 1.2 Å"], "other_endings": [], "bonding": "shortest distance across 2.20 Å (Cd–O, the film's atom first); contacts within 1.17 times their covalent radii and 0.7 Å of both atoms' shortest: Cd–O 2.4 per nm² at 2.20–2.32 Å, S–Mg 3.6 per nm² at 2.49–2.70 Å", "structure": {"cell_A": [[4.739, 5.941, 0.0], [-9.479, 5.941, 0.0], [0.0, 0.0, 53.76]], "symbols": "Mg O O Si O O Mg Mg O O Si O O Mg Mg O O Si O O Mg Mg O O Si O O Mg Mg O O Si O O Mg Mg O O Si O O Mg Mg O O Si O O Mg Mg O O Si O O Mg Mg O O Si O O Mg Mg O O Si O O Mg Mg O O Si O O Mg Mg O O Si O O Mg Mg O O Si O O Mg Mg O O Si O O Mg Mg O O Si O O Mg Mg O O Si O O Mg Mg O O Si O O Mg Mg O O Si O O Mg Mg O O Si O O Mg Mg O O Si O O Mg Mg O O Si O O Mg Mg O O Si O O Mg Mg O O Si O O Mg Mg O O Si O O Mg Cd S Cd S Cd S Cd S Cd S Cd S Cd S Cd S Cd S Cd S Cd S Cd S Cd S Cd S Cd S Cd S Cd S Cd S Cd S Cd S Cd S Cd S Cd S Cd S Cd S Cd S Cd S Cd S Cd S Cd S Cd S Cd S Cd S Cd S Cd S Cd S", "substrate_atoms": 168, "positions_from_the_learned_potential_A": [[-2.56, 10.4, 6.79], [-3.42, 6.09, 7.01], [-3.41, 8.76, 7.01], [-2.76, 7.43, 7.68], [-1.18, 7.43, 7.84], [-6.01, 4.46, 8.18], [-4.77, 8.87, 8.67], [-4.78, 5.99, 8.67], [-3.47, 7.43, 9.2], [-3.62, 10.4, 9.58], [-6.76, 4.46, 9.69], [-6.05, 5.75, 10.38], [-1.31, 9.1, 10.37], [-2.35, 7.43, 10.92], [-4.69, 10.4, 11.49], [-3.68, 6.13, 12.09], [-3.68, 8.72, 12.09], [-4.39, 7.43, 12.8], [-1.27, 7.43, 12.82], [-5.79, 4.46, 13.2], [-2.37, 8.91, 13.75], [-2.37, 5.94, 13.75], [-3.69, 7.43, 14.3], [-3.47, 10.4, 14.67], [-5.09, 4.46, 14.7], [-5.8, 5.75, 15.4], [-1.06, 9.1, 15.4], [-0.04, 7.43, 16.01], [-2.41, 10.4, 16.54], [-3.43, 6.13, 17.15], [-3.43, 8.72, 17.15], [-2.72, 7.43, 17.86], [-1.1, 7.43, 17.88], [-6.06, 4.46, 18.26], [-4.74, 8.91, 18.81], [-4.74, 5.94, 18.81], [-3.42, 7.43, 19.36], [-3.64, 10.4, 19.73], [-6.76, 4.46, 19.76], [-6.05, 5.75, 20.46], [-1.31, 9.1, 20.46], [-2.33, 7.42, 21.09], [-4.7, 10.4, 21.64], [-3.68, 6.12, 22.2], [-3.69, 8.7, 22.18], [-4.39, 7.41, 22.89], [-1.26, 7.39, 22.94], [-5.83, 4.42, 23.24], [-2.39, 8.92, 23.86], [-2.41, 5.91, 23.95], [-3.68, 7.42, 24.4], [-3.49, 10.39, 24.62], [-5.15, 4.42, 24.78], [-5.82, 5.77, 25.36], [-1.09, 9.03, 25.41], [-0.11, 7.49, 25.94], [2.18, 4.46, 6.79], [-8.16, 6.09, 7.01], [1.33, 2.82, 7.01], [-7.5, 7.43, 7.68], [-5.91, 7.43, 7.84], [3.47, 4.46, 8.18], [-0.04, 2.93, 8.67], [-0.04, 0.05, 8.67], [-8.21, 7.43, 9.2], [1.12, 4.46, 9.58], [2.72, 4.46, 9.69], [3.43, 5.75, 10.38], [-6.05, 9.1, 10.37], [-7.09, 7.43, 10.92], [0.05, 4.46, 11.49], [-8.42, 6.13, 12.09], [1.06, 2.78, 12.09], [0.35, 1.49, 12.8], [-6.01, 7.43, 12.82], [-5.79, 10.4, 13.2], [2.37, 2.97, 13.75], [-7.11, 5.94, 13.75], [1.05, 1.49, 14.3], [1.27, 4.46, 14.67], [-5.09, 10.4, 14.7], [3.68, 5.75, 15.4], [-5.8, 9.1, 15.4], [-4.78, 7.43, 16.01], [2.33, 4.46, 16.54], [-8.17, 6.13, 17.15], [1.31, 2.78, 17.15], [-7.46, 7.43, 17.86], [-5.84, 7.43, 17.88], [3.42, 4.46, 18.26], [0.0, 2.97, 18.81], [0.0, 0.0, 18.81], [-8.16, 7.43, 19.36], [1.1, 4.46, 19.73], [2.72, 4.46, 19.76], [3.43, 5.75, 20.46], [-6.05, 9.1, 20.46], [-7.06, 7.43, 21.08], [0.02, 4.47, 21.66], [-8.43, 6.16, 22.18], [1.06, 2.79, 22.19], [0.36, 1.51, 22.91], [-6.0, 7.45, 22.92], [-5.84, 10.45, 23.34], [2.37, 3.02, 23.89], [-7.11, 5.89, 23.82], [1.1, 1.51, 24.4], [1.23, 4.47, 24.68], [-5.06, 10.4, 24.81], [3.87, 5.78, 25.62], [-5.72, 9.09, 25.51], [-4.98, 7.37, 25.87], [-2.56, 4.46, 6.79], [1.32, 6.09, 7.01], [-3.41, 2.82, 7.01], [1.98, 7.43, 7.68], [-1.18, 1.49, 7.84], [-1.27, 4.46, 8.18], [-0.04, 8.87, 8.67], [-0.04, 5.99, 8.67], [1.27, 7.43, 9.2], [-3.62, 4.46, 9.58], [-2.02, 4.46, 9.69], [-1.31, 5.75, 10.38], [-1.31, 3.16, 10.37], [-2.35, 1.49, 10.92], [-4.69, 4.46, 11.49], [1.06, 6.13, 12.09], [-3.68, 2.78, 12.09], [0.35, 7.43, 12.8], [-1.27, 1.49, 12.82], [-1.05, 4.46, 13.2], [-2.37, 2.97, 13.75], [2.37, 5.94, 13.75], [1.05, 7.43, 14.3], [-3.47, 4.46, 14.67], [-0.35, 4.46, 14.7], [-1.06, 5.75, 15.4], [-1.06, 3.16, 15.4], [-0.04, 1.49, 16.01], [-2.41, 4.46, 16.54], [1.31, 6.13, 17.15], [-3.43, 2.78, 17.15], [2.02, 7.43, 17.86], [-1.1, 1.49, 17.88], [-1.32, 4.46, 18.26], [-4.74, 2.97, 18.81], [0.0, 5.94, 18.81], [1.32, 7.43, 19.36], [-3.64, 4.46, 19.73], [-2.02, 4.46, 19.76], [-1.31, 5.75, 20.46], [-1.31, 3.16, 20.46], [-2.33, 1.48, 21.09], [-4.7, 4.45, 21.62], [1.07, 6.13, 22.2], [-3.67, 2.76, 22.19], [0.35, 7.42, 22.9], [-1.25, 1.5, 23.0], [-1.1, 4.44, 23.4], [-2.41, 3.01, 23.89], [2.35, 5.93, 23.91], [1.09, 7.42, 24.39], [-3.54, 4.43, 24.72], [-0.34, 4.5, 24.89], [-1.0, 5.82, 25.57], [-0.98, 3.16, 25.65], [0.02, 1.53, 26.0], [-6.8, 6.22, 46.25], [-2.69, 7.55, 46.97], [-2.45, 5.34, 45.77], [-4.95, 4.67, 45.63], [-7.24, 8.33, 43.2], [-3.36, 9.61, 43.29], [-3.24, 7.36, 42.1], [-5.69, 6.66, 42.12], [-6.4, 6.37, 39.7], [-2.53, 7.65, 39.69], [-2.45, 5.38, 38.53], [-4.9, 4.68, 38.54], [-7.19, 8.35, 36.13], [-3.32, 9.63, 36.11], [-3.24, 7.36, 34.96], [-5.69, 6.66, 34.97], [-6.4, 6.37, 32.56], [-2.53, 7.65, 32.54], [-2.57, 5.3, 31.53], [-4.99, 4.63, 31.36], [-7.37, 8.23, 29.13], [-3.34, 9.95, 28.96], [-3.15, 7.51, 28.84], [-5.44, 6.85, 28.22], [1.09, 4.24, 46.25], [-4.27, 11.51, 46.97], [-4.03, 9.3, 45.77], [-6.53, 8.63, 45.63], [0.66, 6.35, 43.2], [-0.2, 1.69, 43.29], [-4.82, 11.32, 42.1], [2.21, 4.68, 42.12], [1.5, 4.39, 39.7], [-8.85, 5.67, 39.69], [-4.03, 9.34, 38.53], [-6.48, 8.64, 38.54], [0.71, 6.37, 36.13], [-0.16, 1.71, 36.11], [-4.82, 11.32, 34.96], [2.21, 4.68, 34.97], [1.5, 4.39, 32.56], [-8.85, 5.67, 32.54], [-4.04, 9.39, 31.4], [-6.48, 8.64, 31.45], [0.82, 6.27, 29.25], [-0.3, 1.46, 28.65], [-5.48, 10.86, 27.84], [1.63, 4.39, 27.88], [-0.49, 8.2, 46.25], [-1.11, 3.59, 46.97], [-0.87, 1.38, 45.77], [1.37, 6.65, 45.63], [-5.66, 4.37, 43.2], [-1.78, 5.65, 43.29], [-1.66, 3.4, 42.1], [-4.11, 2.7, 42.12], [-0.08, 8.35, 39.7], [-0.95, 3.69, 39.69], [-0.87, 1.42, 38.53], [1.42, 6.66, 38.54], [-5.61, 4.39, 36.13], [-1.74, 5.67, 36.11], [-1.66, 3.4, 34.96], [-4.11, 2.7, 34.97], [-0.08, 8.35, 32.56], [-0.95, 3.69, 32.54], [-0.77, 1.45, 31.29], [1.54, 6.7, 31.57], [-5.51, 4.43, 28.82], [-1.67, 5.62, 29.14], [-1.77, 3.57, 27.7], [-4.05, 2.55, 28.03]], "relaxed_positions_A": [[-2.56, 10.4, 6.79], [-3.42, 6.09, 7.01], [-3.41, 8.76, 7.01], [-2.76, 7.43, 7.68], [-1.18, 7.43, 7.84], [-6.01, 4.46, 8.18], [-4.77, 8.87, 8.67], [-4.78, 5.99, 8.67], [-3.47, 7.43, 9.2], [-3.62, 10.4, 9.58], [-6.76, 4.46, 9.69], [-6.05, 5.75, 10.38], [-1.31, 9.1, 10.37], [-2.35, 7.43, 10.92], [-4.69, 10.4, 11.49], [-3.68, 6.13, 12.09], [-3.68, 8.72, 12.09], [-4.39, 7.43, 12.8], [-1.27, 7.43, 12.82], [-5.79, 4.46, 13.2], [-2.37, 8.91, 13.75], [-2.37, 5.94, 13.75], [-3.69, 7.43, 14.3], [-3.47, 10.4, 14.67], [-5.09, 4.46, 14.7], [-5.8, 5.75, 15.4], [-1.06, 9.1, 15.4], [-0.04, 7.43, 16.01], [-2.41, 10.4, 16.54], [-3.43, 6.13, 17.15], [-3.43, 8.72, 17.15], [-2.72, 7.43, 17.86], [-1.1, 7.43, 17.88], [-6.06, 4.46, 18.26], [-4.74, 8.91, 18.81], [-4.74, 5.94, 18.81], [-3.42, 7.43, 19.36], [-3.64, 10.4, 19.73], [-6.76, 4.46, 19.76], [-6.05, 5.75, 20.46], [-1.31, 9.1, 20.46], [-2.33, 7.42, 21.07], [-4.7, 10.4, 21.62], [-3.67, 6.12, 22.22], [-3.68, 8.71, 22.2], [-4.38, 7.41, 22.9], [-1.26, 7.39, 22.96], [-5.81, 4.41, 23.28], [-2.38, 8.92, 23.87], [-2.41, 5.91, 23.95], [-3.67, 7.42, 24.42], [-3.48, 10.39, 24.64], [-5.15, 4.42, 24.81], [-5.82, 5.76, 25.41], [-1.09, 9.03, 25.46], [-0.11, 7.49, 25.94], [2.18, 4.46, 6.79], [-8.16, 6.09, 7.01], [1.33, 2.82, 7.01], [-7.5, 7.43, 7.68], [-5.91, 7.43, 7.84], [3.47, 4.46, 8.18], [-0.04, 2.93, 8.67], [-0.04, 0.05, 8.67], [-8.21, 7.43, 9.2], [1.12, 4.46, 9.58], [2.72, 4.46, 9.69], [3.43, 5.75, 10.38], [-6.05, 9.1, 10.37], [-7.09, 7.43, 10.92], [0.05, 4.46, 11.49], [-8.42, 6.13, 12.09], [1.06, 2.78, 12.09], [0.35, 1.49, 12.8], [-6.01, 7.43, 12.82], [-5.79, 10.4, 13.2], [2.37, 2.97, 13.75], [-7.11, 5.94, 13.75], [1.05, 1.49, 14.3], [1.27, 4.46, 14.67], [-5.09, 10.4, 14.7], [3.68, 5.75, 15.4], [-5.8, 9.1, 15.4], [-4.78, 7.43, 16.01], [2.33, 4.46, 16.54], [-8.17, 6.13, 17.15], [1.31, 2.78, 17.15], [-7.46, 7.43, 17.86], [-5.84, 7.43, 17.88], [3.42, 4.46, 18.26], [0.0, 2.97, 18.81], [0.0, 0.0, 18.81], [-8.16, 7.43, 19.36], [1.1, 4.46, 19.73], [2.72, 4.46, 19.76], [3.43, 5.75, 20.46], [-6.05, 9.1, 20.46], [-7.06, 7.43, 21.06], [0.02, 4.46, 21.64], [-8.42, 6.15, 22.2], [1.06, 2.8, 22.21], [0.36, 1.5, 22.91], [-6.0, 7.45, 22.95], [-5.83, 10.44, 23.36], [2.36, 3.03, 23.88], [-7.1, 5.89, 23.82], [1.12, 1.51, 24.41], [1.25, 4.47, 24.7], [-5.05, 10.4, 24.82], [3.88, 5.79, 25.64], [-5.71, 9.12, 25.57], [-4.99, 7.38, 25.86], [-2.56, 4.46, 6.79], [1.32, 6.09, 7.01], [-3.41, 2.82, 7.01], [1.98, 7.43, 7.68], [-1.18, 1.49, 7.84], [-1.27, 4.46, 8.18], [-0.04, 8.87, 8.67], [-0.04, 5.99, 8.67], [1.27, 7.43, 9.2], [-3.62, 4.46, 9.58], [-2.02, 4.46, 9.69], [-1.31, 5.75, 10.38], [-1.31, 3.16, 10.37], [-2.35, 1.49, 10.92], [-4.69, 4.46, 11.49], [1.06, 6.13, 12.09], [-3.68, 2.78, 12.09], [0.35, 7.43, 12.8], [-1.27, 1.49, 12.82], [-1.05, 4.46, 13.2], [-2.37, 2.97, 13.75], [2.37, 5.94, 13.75], [1.05, 7.43, 14.3], [-3.47, 4.46, 14.67], [-0.35, 4.46, 14.7], [-1.06, 5.75, 15.4], [-1.06, 3.16, 15.4], [-0.04, 1.49, 16.01], [-2.41, 4.46, 16.54], [1.31, 6.13, 17.15], [-3.43, 2.78, 17.15], [2.02, 7.43, 17.86], [-1.1, 1.49, 17.88], [-1.32, 4.46, 18.26], [-4.74, 2.97, 18.81], [0.0, 5.94, 18.81], [1.32, 7.43, 19.36], [-3.64, 4.46, 19.73], [-2.02, 4.46, 19.76], [-1.31, 5.75, 20.46], [-1.31, 3.16, 20.46], [-2.33, 1.48, 21.07], [-4.7, 4.45, 21.61], [1.07, 6.13, 22.2], [-3.67, 2.77, 22.2], [0.35, 7.42, 22.9], [-1.25, 1.5, 23.02], [-1.09, 4.45, 23.41], [-2.41, 3.01, 23.88], [2.35, 5.93, 23.88], [1.09, 7.42, 24.4], [-3.53, 4.43, 24.78], [-0.33, 4.51, 24.89], [-1.0, 5.8, 25.61], [-0.96, 3.16, 25.65], [0.01, 1.52, 25.98], [-6.86, 6.21, 46.25], [-2.75, 7.53, 46.97], [-2.51, 5.33, 45.77], [-5.01, 4.65, 45.63], [-7.3, 8.32, 43.2], [-3.42, 9.59, 43.29], [-3.3, 7.35, 42.1], [-5.75, 6.64, 42.12], [-6.46, 6.35, 39.7], [-2.59, 7.63, 39.69], [-2.51, 5.37, 38.53], [-4.96, 4.66, 38.55], [-7.25, 8.33, 36.13], [-3.38, 9.61, 36.11], [-3.3, 7.35, 34.96], [-5.75, 6.64, 34.97], [-6.46, 6.35, 32.56], [-2.59, 7.63, 32.54], [-2.64, 5.29, 31.51], [-5.05, 4.61, 31.35], [-7.42, 8.2, 29.14], [-3.37, 9.96, 28.94], [-3.14, 7.53, 28.79], [-5.45, 6.86, 28.26], [1.04, 4.23, 46.25], [-4.33, 11.49, 46.97], [-4.08, 9.29, 45.77], [-6.59, 8.62, 45.63], [0.6, 6.34, 43.2], [-0.26, 1.67, 43.29], [-4.88, 11.31, 42.1], [2.15, 4.66, 42.12], [1.44, 4.37, 39.7], [-8.91, 5.65, 39.69], [-4.09, 9.33, 38.53], [-6.54, 8.62, 38.55], [0.65, 6.35, 36.13], [-0.22, 1.69, 36.11], [-4.88, 11.31, 34.96], [2.15, 4.66, 34.97], [1.44, 4.37, 32.56], [-8.91, 5.65, 32.54], [-4.08, 9.38, 31.37], [-6.53, 8.63, 31.47], [0.82, 6.3, 29.29], [-0.34, 1.44, 28.65], [-5.53, 10.81, 27.76], [1.57, 4.39, 27.94], [-0.54, 8.19, 46.25], [-1.17, 3.57, 46.97], [-0.93, 1.37, 45.77], [1.31, 6.63, 45.63], [-5.72, 4.36, 43.2], [-1.84, 5.63, 43.29], [-1.72, 3.39, 42.1], [-4.17, 2.68, 42.12], [-0.14, 8.33, 39.7], [-1.01, 3.67, 39.69], [-0.93, 1.4, 38.53], [1.36, 6.64, 38.55], [-5.67, 4.37, 36.13], [-1.8, 5.65, 36.11], [-1.72, 3.39, 34.96], [-4.17, 2.68, 34.97], [-0.14, 8.33, 32.56], [-1.01, 3.67, 32.54], [-0.81, 1.45, 31.25], [1.52, 6.69, 31.63], [-5.55, 4.41, 28.75], [-1.68, 5.65, 29.17], [-1.78, 3.67, 27.63], [-4.01, 2.56, 28.05]], "largest_force_eV_per_A": 0.067}, "run_times": ["structure search with the learned potential PET-MAD and D3 (240 atoms): 523 s on 16 vCPUs (AMD EPYC).", "r²SCAN+rVV10 potentials and edges of a bulk crystal in our DFT code, 2 runs (4 to 28 atoms): 5 to 7 s each on 16 vCPUs (Intel Xeon).", "HSE06 band edges of a bulk crystal in our DFT code, 2 runs (4 to 28 atoms): 14 to 23 s each on 16 vCPUs (Intel Xeon).", "r²SCAN+rVV10 relaxation of a slab in our DFT code, 3 runs (72 to 240 atoms): 49 to 643 s each on 16 vCPUs (AMD EPYC, Intel Xeon).", "r²SCAN+rVV10 single point of a slab in our DFT code, 3 runs (72 to 240 atoms): 56 to 448 s each on 16 vCPUs (AMD EPYC, Intel Xeon)."]}